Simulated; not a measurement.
{"property": "structure and energy of a dislocation's core", "host": "C", "host_structure": "diamond-cubic", "dislocation": "Lomer edge dislocation", "burgers_vector": "1/2⟨110⟩, 2.52 Å long", "line": "⟨110⟩", "glide_plane": "{001}", "form": "a bonding that a classical potential proposed, split or spread over 6 Å", "series": "The Lomer edge dislocation by host and by form, and the dislocations of diamond.", "cell": "A periodic cell of 280 atoms, 5.0 Å long along the line, has two straight dislocations of opposite sign. Each lies 10 Å from the nearest other, and the cell was strained to cancel its mean stress, except along the line.", "method": "Plane-wave PAW DFT, at 0 K, with no vibrations or spin–orbit coupling. Every run has a cutoff of 330 eV (the middle of its fade, and below the program's default for many elements) and Gaussian smearing of 0.01 eV. r²SCAN relaxed the structures, at its own lattice. The values in HSE06 and a dielectric-dependent r²SCAN hybrid (17.3% exact exchange, which is 1/ε∞ in r²SCAN) are single points on those. Each supercell's energy follows the DFT code's search for lower electronic states, magnetic ones included. Forces are under 0.005 eV/Å on a 1×1×2 k-mesh that is shifted by a quarter step. The final energies and bands are on Γ-centred meshes, of 1×1×6 in r²SCAN, and 1×1×4 in HSE06 and the dielectric-dependent r²SCAN hybrid.", "search": "Classical potentials, fitted to other crystals of this sort or to this one, relaxed 2848 starts from elasticity, some after heating. DFT relaxed 3 of their low or well-known forms. The learned potential PET-MAD then relaxed 320 random leaps from the lowest, and DFT relaxed none of its other forms. Only neutral cells of this period were tried.", "definition": "Energies are for each Å of one dislocation, as the mean of the two. The excess is over the same atoms in the perfect crystal, and depends on this cell. The core's energy is that less the array's anisotropic elastic energy, such that a lone dipole of width d along x has 2 E_core + 2 K ln(d/b). So it depends on the choice of b as the core's radius. The excess volume is the cell's over the crystal's for the same atoms, at the crystal's length along the line. Forms are compared by the core's energy, with r²SCAN's elastic energies in every method.", "known_errors": "This kind of calculation missed its check against measurements. Only 4 of 11 HSE06 level depths were within a factor of 1.5 (median error 61%), and those of partials in CdTe, ZnSe and GaN, which charge each other in these cells, were 680–850% too deep. r²SCAN matched 9 of 11 imaged forms, no better than guessing, missing AlN's edge and GaN's mixed core. Two spacings in CdTe were 1% and 11% too wide. Energies and bond lengths are unchecked. For the lowest forms of 12 partials and Lomer dislocations, a cell with 1.8 times the atoms changed the core's energy by 0.005 eV/Å (2%) on average, and the array's HSE06 gap by 0.05 eV (5%). Split and metallic cores can change several times as much. In 19 random cases, twice as many leaps from another seed found a lower form twice, by up to 0.015 eV/Å (4%), and once missed the first search's, by 0.07 eV/Å (12%). In 58 tests of r²SCAN, PBEsol and RPBE on small cells, these settings gave forces within 0.5% of those at 600 eV with the default cores.", "doubts": ["Some of these results are doubtful; see the notes after them."], "excess_energy_eV_per_ang": {"r²SCAN": 3.598, "HSE06": 3.699, "dielectric-dependent r²SCAN hybrid": 3.743}, "agreement": "They span 0.145 eV/Å, or 4% of their mean size.", "in_r²SCAN": {"core_energy_eV_per_ang": 0.939, "elastic_energy_eV_per_ang": 2.659, "prefactor_K_eV_per_ang": 1.904, "excess_volume_ang3_per_ang": 3.0, "crystal": {"lattice_ang": {"a": 3.56}, "stiffness_GPa": {"C11": 1115, "C12": 120, "C44": 589}}}, "forms": {"energy_over_r²SCAN's_lowest_form_eV_per_ang": {"5/7 ring (rings as seen along the line)": {"r²SCAN": 0.0, "HSE06": 0.0, "dielectric-dependent r²SCAN hybrid": 0.0}, "a bonding that a classical potential proposed, split or spread over 6 Å": {"r²SCAN": 0.456, "HSE06": 0.463, "dielectric-dependent r²SCAN hybrid": 0.474}, "another bonding, which relaxed from the start '6/8 ring', split or spread over 5 Å (rings as seen along the line)": {"r²SCAN": 1.729, "HSE06": 1.846, "dielectric-dependent r²SCAN hybrid": 1.798}}, "agreement": "No method puts another form more than 0.005 eV/Å below r²SCAN's lowest.", "caution": "Some of these results are doubtful; see the notes after them.", "notes_on_the_results": {"caution": ["The forms' two cores ended from 13 to 15 Å apart along x. The elastic term makes up for that only roughly: one 60° core of Si differed by 0.06 eV/Å (18%) between 17 and 21 Å."]}}, "Kohn_Sham_levels": {"about": "In eV above the perfect crystal's valence edge, as the potential at the atoms farthest from the cores places it, and at the mesh's k-points. Each lowest_empty_level includes any fall that r²SCAN finds on a mesh with 3×3 points across the line, which catches valleys away from Γ. They include the shifts from the array's strain. Where has_gap is false, bands overlap or are partly filled. bands has up to four filled and four empty ones that reach into the gap (in a magnetic cell each is one spin's), each as its lowest and highest level, its filling, and at its end nearest mid-gap its shares within 2.3 bonds of each core (where an even spread gives 0.11).", "r²SCAN": {"crystal's_gap": 4.38, "highest_filled_level": 0.05, "lowest_empty_level": 2.99, "has_gap": true}, "HSE06": {"crystal's_gap": 5.29, "highest_filled_level": 0.04, "lowest_empty_level": 3.94, "has_gap": true, "bands": [[3.95, 3.99, 0.0, 0.42, 0.45], [3.96, 4.0, 0.0, 0.49, 0.4], [4.56, 5.08, 0.0, 0.32, 0.32], [4.84, 5.22, 0.0, 0.29, 0.29]]}, "dielectric-dependent r²SCAN hybrid": {"crystal's_gap": 5.59, "highest_filled_level": 0.04, "lowest_empty_level": 4.21, "has_gap": true}}, "structure_in_r²SCAN": {"about": "z is along the line, and y normal to {001}. The atoms nearest to a core are given as element, x, y and z in Å from its middle, and Löwdin charge in e (less the cell's mean). Atoms count as bonded within 1.2 times the crystal's bond.", "cell_ang": [[12.95, -12.69, -1.26], [12.24, 12.69, 1.26], [0.0, 0.0, 5.03]], "one of the two cores": {"period_ang": 5.03, "in_5.03_ang_of_line": {"rings_of_3_4_5_or_7_atoms": {"5": 6, "7": 4}, "atoms_without_their_four_usual_neighbours": {"C bonded to 3 C": 4}}, "shortest_and_longest_bonds_ang": {"C–C": [1.35, 1.81]}, "least_and_greatest_bond_angle_deg": [92, 138], "least_and_greatest_Voronoi_volume_percent_over_the_crystal's": [-13.2, 22.8], "atoms": ["C 0.10 0.05 3.11 -0.01", "C 0.10 0.05 4.46 -0.01", "C -1.16 0.56 5.00 0.00", "C -1.16 0.56 2.57 0.00", "C 1.21 -0.73 2.56 -0.01", "C 1.21 -0.73 5.00 -0.01", "C -1.25 1.35 1.27 0.01", "C 1.04 -1.56 1.27 0.00", "C -1.40 1.46 3.78 0.03", "C 1.19 -1.70 3.78 0.04", "C -2.12 -0.59 0.00 0.00", "C -2.12 -0.59 2.53 0.00", "C -0.21 2.39 1.27 -0.01", "C -1.91 -1.47 1.27 -0.01", "C -0.37 -2.41 1.27 -0.01", "C -1.94 -1.49 3.78 -0.01", "C -0.27 2.43 3.78 -0.01", "C -0.32 -2.47 3.78 -0.02", "C 2.52 0.23 2.53 0.01", "C 2.52 0.23 0.00 0.01", "C 1.47 2.27 1.27 -0.04", "C 1.47 2.29 3.78 -0.03", "C 2.55 1.14 1.27 0.00", "C 2.56 1.15 3.78 0.00"]}}, "notes_on_the_results": {"doubts": ["A core is split or spread over 6 Å, so its parts lie nearer to the other dislocation than its middle does, and its energy depends on this cell more than a compact one's.", "So whatever happens over about 5 Å from a core may owe more to the cell than to a lone dislocation."]}, "run_times": ["r²SCAN relaxations of a clean dipole's atoms and cell, in the DFT code (280 atoms): 291 s on 8 vCPUs (AMD EPYC).", "r²SCAN band edges of a clean dipole, in the DFT code, 2 runs (280 atoms): 11 to 16 s each on 16 vCPUs (AMD EPYC).", "r²SCAN band edges of a clean dipole, in the DFT code (280 atoms): 10 s on one H200.", "r²SCAN single point of a clean dipole, with a search for lower electronic states, in the DFT code (280 atoms): 157 s on 8 vCPUs (AMD EPYC).", "HSE06 single point of a clean dipole, with a search for lower electronic states, in the DFT code (280 atoms): 18 s on one H200.", "dielectric-dependent r²SCAN hybrid single point of a clean dipole, with a search for lower electronic states, in the DFT code (280 atoms): 27 s on one H200.", "a search for other forms of the cores, with the learned potential PET-MAD, 2 runs (280 atoms): 685 to 1,148 s each on 16 vCPUs (AMD EPYC).", "r²SCAN single point of the perfect supercell, with a search for lower electronic states, in the DFT code (280 atoms): 123 s on 8 vCPUs (AMD EPYC).", "HSE06 single point of the perfect supercell, with a search for lower electronic states, in the DFT code (280 atoms): 16 s on one H200.", "dielectric-dependent r²SCAN hybrid single point of the perfect supercell, with a search for lower electronic states, in the DFT code (280 atoms): 19 s on one H200."]}